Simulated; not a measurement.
{"formula": "Zr2IrPd", "space_group": "P2_1/m", "property": "Bader charges", "method": {"name": "r²SCAN, with Bader's analysis of the density", "program": "our DFT code", "known_error": "In our tests on over 100 crystals, our DFT code's and VASP's mean charges of an element differed by 0.01 e in the median, and by about 0.3 e at most, in perchlorates, where our DFT code's match a calculation with all the electrons."}, "notes": ["A Bader charge is not an oxidation state: in a salt it's usually smaller, and in an alloy it also counts how the atoms share the space.", "Our own script averages the atoms' charges, and gives any maximum of the density on a bond between two like atoms of a non-metal or metalloid to those atoms.", "Electrons between the atoms, as in an electride, count as an atom's unless the density has a maximum there.", "The values leave out spin–orbit coupling."], "structure": {"cell": {"a": 5.459, "b": 4.34, "c": 6.687, "beta": 109.41}, "sites": [["Zr", "2e", 0.2096, 0.25, 0.4304], ["Zr", "2e", 0.229, 0.25, 0.9225], ["Ir", "2e", 0.678, 0.25, 0.2958], ["Pd", "2e", 0.6898, 0.25, 0.7962]], "relaxed_in": "r²SCAN", "starting_structure": "a guess, made by putting other elements into another crystal's structure, and relaxing or resizing it with learned potentials"}, "values": {"mean_charges_e": {"Zr": 1.67, "Ir": -2.0, "Pd": -1.34}, "mean_basin_volumes_Å3": {"Zr": 13.8, "Ir": 25.3, "Pd": 21.9}}, "ground_state": {"method": "r²SCAN", "program": "our DFT code", "energy_above_hull_meV_per_atom": 0, "magnetic_order": "none"}, "run_times": {"this_property": ["Our DFT code, r²SCAN single point with Bader charges (8 atoms, 560 k-points): 14 s on 16 vCPUs (AMD EPYC)."]}}